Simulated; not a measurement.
{"formula": "TlRa2BiO6", "space_group": "I4/m", "property": "orbital make-up of the electronic states", "method": {"name": "r²SCAN, with Löwdin's projections of the states", "program": "our DFT code", "known_error": "In our tests on 61 crystals, our DFT code and VASP agreed within 0.05 eV on a centre and 1 point on a share nine times in ten, but another choice of orbitals often changes a share by 10 to 60% of itself, and typically moves a centre by 0.1 eV, or by 0.3 for an early metal's d and 0.7 for a metal's p."}, "notes": ["Our DFT code projects the states on free atoms' orbitals, made orthogonal by Löwdin's method, and our own script averages over energy, so counts and shares are approximate.", "A shell's centre is the mean energy of the middle 80% of its filled states, over all its element's atoms, and its marks are the means around their 10% and 90% points. Its count includes its share of the bonds, so a formally empty shell has one too.", "What a shell has below the lowest energy that is counted, as in the 2s bands of N, O and F, is left out, so its count can be short.", "Energies are from the valence-band top, and states are counted down to −12 eV, or −17 for Tl 6s and Bi 6s. A shell may have gaps between its marks, so its centre is a mean and needn't be a level. Weight in a distant band can pull a mark far out, and the centre too.", "The shares of the highest filled and the lowest empty state are means over any states that are degenerate with them. Those within 0.3 eV can differ, since a flatter band nearby can outweigh that state.", "The rest of the states lies in shells that aren't named, such as most elements' outer s, or in no orbital, as between the atoms. Most metals' empty p shells aren't projected on, so their neighbours' counts and shares take in part of that weight.", "The empty d shell of Ra is projected on for the shares, and not for the counts.", "The d shell of Ra is wide enough to take in part of the neighbours' states, so its weight in the filled states can be too high.", "These states are calculated without spin–orbit coupling, which would split Bi 6p and Tl 6p.", "The remaining notes are on the crystal's structure and ground state.", "Nearly all the compounds of Ra from which the hull is built are copies of like elements' compounds, so a missing competing phase is likelier than usual."], "caution": "The crystal's structure or ground state is in some doubt; see the notes after the results.", "structure": {"cell": {"a": 6.111, "c": 8.788}, "sites": [["Tl", "2a", 0, 0, 0], ["Ra", "4d", 0, 0.5, 0.25], ["Bi", "2b", 0, 0, 0.5], ["O", "4e", 0, 0, 0.2605], ["O", "8h", 0.2264, 0.2868, 0]], "relaxed_in": "r²SCAN", "starting_structure": "a guess, made by putting other elements into another crystal's structure, with its cell estimated from like compounds, by learned potentials and a fit to DFT's volumes"}, "values": {"filled_shells": {"Tl 6s": {"electrons_per_atom": 0.8, "centre_eV": -5.41, "lower_mark_eV": -9.8, "upper_mark_eV": -2.3}, "Tl 6p": {"electrons_per_atom": 0.8, "centre_eV": -3.18, "lower_mark_eV": -8.2, "upper_mark_eV": -1.1}, "Bi 6s": {"electrons_per_atom": 1.0, "centre_eV": -8.49, "lower_mark_eV": -10.3, "upper_mark_eV": -6.0}, "Bi 6p": {"electrons_per_atom": 1.2, "centre_eV": -3.64, "lower_mark_eV": -6.9, "upper_mark_eV": -1.8}, "O 2p": {"electrons_per_atom": 5.1, "centre_eV": -1.4, "lower_mark_eV": -4.9, "upper_mark_eV": -0.4}}, "shares_within_0.3_eV_of_the_valence_band_top_percent": {"O 2p": 94, "Ra 6d": 1, "the rest": 5}, "shares_within_0.3_eV_of_the_conduction_band_bottom_percent": {"O 2p": 71, "Tl 6s": 11, "Bi 6s": 8, "Ra 6d": 1, "the rest": 8}, "shares_of_the_highest_filled_state_percent": {"O 2p": 91, "the rest": 9}, "shares_of_the_lowest_empty_state_percent": {"O 2p": 83, "Tl 6s": 4, "Bi 6s": 4, "Ra 6d": 1, "the rest": 8}}, "ground_state": {"method": "r²SCAN", "program": "our DFT code", "energy_above_hull_meV_per_atom": 0, "magnetic_order": "none"}, "notes_on_the_results": {"notes": ["The remaining notes are on the crystal's structure and ground state.", "The crystal's relaxation began in space group P-1 with 10 atoms in the primitive cell, and ended within 0.03 Å of the higher symmetry of space group I4/m.", "In r²SCAN, a gap as narrow as this crystal's is often half the real one, or less."]}, "run_times": {"this_property": ["Our DFT code, r²SCAN single point with density of states, 2 runs (10 atoms, 252 k-points, 1,573-point k-mesh for the density of states): 87 s to 2.1 min each on 16 vCPUs (Intel Xeon).", "Of these, the runs added for the analysis of the shells (methods run: r²SCAN) used 23 vCPU-minutes.", "Of these, the runs added for the analysis of the band edges (methods run: r²SCAN) used 33 vCPU-minutes.", "A calculation may also rest on runs that weren't added for it."]}}